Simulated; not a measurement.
{"material": "Fm-3m TiC(100) on I-42d CuBSe₂(110)", "family": "metals on semiconductors and insulators", "design": {"substrate": "CuBSe2", "film": "TiC", "fit": 1}, "method": "One abrupt interface between two stoichiometric slabs in vacuum, at 0 K, with the film strained to the substrate. Indices are on the axes of each space group's standard setting. Each crystal was relaxed beforehand in r²SCAN+rVV10 in VASP. The learned potential PET-MAD ranked its faces and endings, and with D3 chose the arrangement, and but for magnetic metals and some other magnets set the film's thinning and inner displacements and each slab's far face, which DFT holds as they are. r²SCAN+rVV10 in our DFT code (PAW, 480 eV, dipole correction) relaxed up to 6 Å on each side of the interface, and the same atoms of each slab alone, for up to three pairs of endings. The values are those of the pair with the highest work of separation less the cost of its two cuts, which is the potential's less what the bare slabs gain in DFT. Band edges are those of the unstrained bulk crystals in HSE06, plus any spin–orbit shift from r²SCAN in VASP, lined up by the atoms' potentials in each slab's middle, and followed to the interface along any field there.", "check_against_measurements": {"summary": "The barriers were compared with published measurements on 249 pairs, whatever face was measured and with a pair's two barriers related by its measured gap, and were 0.45 eV off for electrons and 0.53 for holes (root mean square), with the largest misses on wide gaps. Their differences between two substrates under one metal beat predicting none, though for electrons only narrowly without the gaps of over 5 eV, but those between two metals on one substrate didn't: they were 0.44 eV off against 0.38, though 70% of those measured at 0.2 eV or more had the right sign. The works were compared with those of 62 pairs, mostly from liquid drops on ceramics or glass and then raised by 28% (the median by which the solid metals' calculated surface energies exceed their liquids' measured surface tensions), and were 0.76 J/m² too high on average, most of all on nitrides, SiC and diamond, and their differences were worse than predicting none (1.04 against 0.54 J/m²). The dipole is unchecked. Where two metals' barriers were calculated to differ by 0.65 eV or more, the measured difference was typically a third of that, so a ranking of metals is the calculation's, and may not hold in real contacts. The 25 electron barriers that were calculated at 0.6 eV or less, with 1.5 eV or more for holes, were 0.5 eV too low on average. About a fifth of the library was added after this comparison: most of its magnets, ordered alloys and semimetals, every crystal of over 24 atoms, and those with Pr, Nd or a noble gas. Eleven electron barriers with those metals, seven of them Cr's, were then 0.77 eV off, or 0.43 without Cr on BN, which was 2.2 eV too low. Three more were stopped unfinished.", "properties": {"electron barrier": {"bar": "missed, with an error in a change of substrate of 0.63 eV, against a bar of 0.40 and 1.31 for predicting no change", "least_change_taken_as_resolved": "0.65 eV"}, "hole barrier": {"bar": "missed, with an error in a change of substrate of 0.80 eV, against a bar of 0.40 and 1.71 for predicting no change", "least_change_taken_as_resolved": "0.8 eV"}}, "failed": {"a barrier's change between two metals on one substrate": "an error of 0.44 eV, against a bar of 0.40 and 0.38 for predicting no change", "work of separation": "an error in a change of 1.04 J/m², against a bar of 0.45 and 0.54 for predicting no change"}}, "warnings": ["Nothing tests how far the two crystals would react in time, or whether this interface could be grown. Other faces, endings or oxygen contents can give very different values."], "caution": "Some of these results are doubtful; see the notes after them.", "substrate": {"formula": "CuBSe2", "space_group": "I-42d", "lattice_lengths_A": [5.273, 5.273, 9.643], "face": "(110)", "cells_in_the_ending": 1, "outer_planes_before_relaxing": "CuBSe, Se at 0.3 Å, CuBSe at 2.0 Å, Se at 2.2 Å", "on_the_relaxed_bare_face": "each element's outermost atom lies at a depth of 0.0 Å for Se, 0.9 Å for Cu and 1.1 Å for B", "hse06_gap_eV": 2.34, "r2scan_rvv10_gap_without_spin_orbit_coupling_eV": 1.66, "spin_orbit_coupling_included": true, "bare_ionisation_energy_eV": 5.45, "bare_electron_affinity_eV": 3.1}, "film": {"formula": "TiC", "space_group": "Fm-3m", "lattice_lengths_A": [4.326, 4.326, 4.326], "face": "(100)", "cells_in_the_ending": 1, "outer_planes_before_relaxing": "TiC, TiC at 2.2 Å", "on_the_relaxed_bare_face": "each element's outermost atom lies at a depth of 0.0 Å for C and 0.1 Å for Ti", "note": "The lattice lengths are the unstrained crystal's, and the bare levels the strained film's.", "bare_work_function_eV": 4.54}, "fit": "8 cells of TiC(100) on 2 of CuBSe₂(110), with [01-1] along [1-11], in 71.9 Å² and 176 atoms; the film is strained by −0.4% and −3.6% in the plane and +1.1% along its normal", "values": {"electron_barrier_eV": 1.88, "hole_barrier_eV": 0.47, "work_of_separation_J_per_m2": 0.57, "shortest_distance_across_A": 1.95, "interface_dipole_eV": -0.44}, "standard_errors": {"electron_barrier_eV": 0.2, "hole_barrier_eV": 0.2, "interface_dipole_eV": 0.2}, "definitions": {"electron_barrier_eV": "The substrate's conduction edge less the Fermi level.", "hole_barrier_eV": "The Fermi level less the substrate's valence edge.", "work_of_separation_J_per_m2": "The energy to part the interface into two relaxed slabs, with the film still strained.", "shortest_distance_across_A": "The shortest distance between an atom of the substrate and one of the film.", "interface_dipole_eV": "How far joining raises the film's levels against the substrate's, from where a common vacuum level puts them.", "standard_errors": "Rough allowances for tied endings, a field in a slab, charge in r²SCAN's bands or a semimetal's gap on the k-mesh. They aren't statistical, and leave out the method's own error."}, "search": ["the learned potential PET-MAD, with D3's dispersion, relaxed 32 placings, and has a work of separation of 0.76 J/m² for this one", "CuBSe₂ ends, before relaxing and in one cell of its face, in CuBSe, Se at 0.3 Å, CuBSe at 2.0 Å, Se at 2.2 Å", "TiC ends, before relaxing and in one cell of its face, in TiC, TiC at 2.2 Å"], "other_endings": [], "bonding": "shortest distance across 1.95 Å (C–Cu, the film's atom first); contacts within 1.17 times their covalent radii and 0.7 Å of both atoms' shortest: C–Cu 2.8 per nm² at 1.95–1.99 Å, Ti–Se 4.2 per nm² at 2.78–3.13 Å", "structure": {"cell_A": [[6.095, 0.0, 0.0], [3.029, 11.799, 0.0], [0.0, 0.0, 44.8]], "symbols": "Se Cu B Se Se Cu B Se Se Cu B Se Se Cu B Se Se Cu B Se Se Cu B Se Se Cu B Se Se Cu B Se Se Cu B Se Se Cu B Se Se Cu B Se Se Cu B Se Se Cu B Se Se Cu B Se Se Cu B Se Se Cu B Se Se Cu B Se Se Cu B Se Se Cu B Se Se Cu B Se Ti C Ti C Ti C Ti C Ti C Ti C Ti C Ti C Ti C Ti C Ti C Ti C Ti C Ti C Ti C Ti C Ti C Ti C Ti C Ti C Ti C Ti C Ti C Ti C Ti C Ti C Ti C Ti C Ti C Ti C Ti C Ti C Ti C Ti C Ti C Ti C Ti C Ti C Ti C Ti C Ti C Ti C Ti C Ti C Ti C Ti C Ti C Ti C", "substrate_atoms": 80, "positions_from_the_learned_potential_A": [[5.23, 0.95, 6.9], [6.46, 11.61, 7.83], [5.56, 2.56, 7.9], [1.32, 3.39, 7.55], [4.34, 3.62, 9.09], [5.97, 0.22, 9.06], [2.36, 2.94, 9.27], [2.18, 0.87, 9.48], [1.47, 3.82, 10.97], [5.36, 2.96, 11.16], [6.07, 11.79, 11.15], [5.03, 0.61, 11.29], [1.99, 0.6, 12.83], [2.28, 2.95, 13.0], [6.1, 0.0, 13.0], [4.48, 3.82, 13.18], [5.25, 0.87, 14.7], [3.05, 0.0, 14.87], [5.33, 2.95, 14.87], [1.22, 3.55, 15.04], [4.27, 3.55, 16.56], [6.1, 0.0, 16.73], [2.28, 2.95, 16.73], [2.2, 0.87, 16.9], [1.43, 3.82, 18.43], [5.33, 2.95, 18.6], [3.05, 0.0, 18.6], [5.04, 0.6, 18.77], [1.96, 0.62, 20.29], [2.19, 2.97, 20.51], [6.06, 0.02, 20.5], [4.4, 3.79, 20.61], [5.27, 0.86, 22.25], [3.06, 0.11, 22.33], [5.22, 2.94, 22.31], [1.05, 3.66, 22.53], [3.98, 3.47, 24.0], [2.95, 11.34, 24.98], [2.24, 2.52, 23.62], [2.01, 0.76, 24.37], [3.7, 6.85, 6.9], [1.89, 5.71, 7.83], [4.03, 8.46, 7.9], [5.88, 9.29, 7.55], [2.8, 9.52, 9.09], [4.43, 6.12, 9.06], [6.92, 8.84, 9.27], [6.74, 6.77, 9.48], [6.03, 9.72, 10.97], [3.83, 8.86, 11.16], [7.6, 5.89, 11.15], [3.5, 6.51, 11.29], [6.55, 6.5, 12.83], [6.84, 8.85, 13.0], [4.56, 5.9, 13.0], [2.95, 9.72, 13.18], [3.71, 6.77, 14.7], [7.61, 5.9, 14.87], [3.8, 8.85, 14.87], [5.78, 9.45, 15.04], [2.74, 9.45, 16.56], [4.56, 5.9, 16.73], [6.84, 8.85, 16.73], [6.76, 6.77, 16.9], [6.0, 9.72, 18.43], [3.8, 8.85, 18.6], [7.61, 5.9, 18.6], [3.5, 6.5, 18.77], [6.56, 6.46, 20.29], [6.91, 8.82, 20.41], [4.55, 5.87, 20.46], [3.0, 9.73, 20.61], [3.89, 6.74, 22.18], [1.63, 6.13, 22.4], [3.94, 8.8, 22.22], [5.9, 9.51, 22.47], [2.9, 9.17, 23.95], [2.52, 5.42, 24.99], [7.16, 8.4, 23.57], [6.58, 6.73, 24.36], [5.71, 5.3, 37.79], [4.19, 3.82, 37.9], [4.19, 3.82, 35.68], [5.71, 5.29, 35.7], [5.71, 5.3, 33.52], [4.19, 3.82, 33.53], [4.19, 3.82, 31.34], [5.71, 5.29, 31.34], [5.71, 5.29, 29.17], [4.19, 3.82, 29.15], [4.21, 3.81, 26.99], [5.7, 5.28, 27.0], [2.66, 5.3, 37.79], [1.14, 3.82, 37.9], [1.14, 3.82, 35.68], [2.66, 5.29, 35.7], [2.66, 5.3, 33.52], [1.14, 3.82, 33.53], [1.14, 3.82, 31.35], [2.66, 5.29, 31.33], [2.66, 5.3, 29.18], [1.14, 3.82, 29.16], [1.12, 3.81, 27.09], [2.67, 5.29, 26.9], [2.66, 8.25, 37.79], [7.23, 6.77, 37.9], [7.23, 6.77, 35.68], [2.66, 8.24, 35.7], [2.66, 8.25, 33.52], [7.23, 6.77, 33.53], [7.23, 6.77, 31.35], [2.65, 8.24, 31.34], [2.64, 8.24, 29.18], [7.23, 6.76, 29.16], [7.22, 6.79, 27.01], [2.64, 8.24, 27.02], [5.7, 8.25, 37.79], [4.18, 6.77, 37.9], [4.18, 6.77, 35.68], [5.7, 8.24, 35.7], [5.7, 8.25, 33.52], [4.18, 6.77, 33.53], [4.18, 6.77, 31.35], [5.7, 8.24, 31.34], [5.7, 8.24, 29.19], [4.18, 6.76, 29.16], [4.2, 6.79, 27.09], [5.69, 8.26, 27.0], [8.75, 11.2, 37.79], [7.23, 9.72, 37.9], [7.23, 9.72, 35.68], [8.75, 11.19, 35.7], [8.75, 11.2, 33.52], [7.23, 9.72, 33.53], [7.23, 9.72, 31.35], [8.75, 11.2, 31.33], [8.75, 11.21, 29.18], [7.23, 9.73, 29.16], [7.2, 9.72, 27.08], [8.74, 11.2, 26.89], [5.7, 11.2, 37.79], [4.18, 9.72, 37.9], [4.18, 9.72, 35.68], [5.7, 11.19, 35.7], [5.7, 11.2, 33.52], [4.18, 9.72, 33.53], [4.18, 9.72, 31.35], [5.7, 11.2, 31.34], [5.69, 11.2, 29.18], [4.17, 9.72, 29.16], [4.19, 9.7, 27.08], [5.7, 11.17, 27.03], [5.71, 2.35, 37.79], [4.19, 0.87, 37.9], [4.19, 0.87, 35.68], [5.71, 2.34, 35.7], [5.71, 2.35, 33.52], [4.19, 0.87, 33.53], [4.19, 0.87, 31.35], [5.71, 2.35, 31.34], [5.71, 2.34, 29.17], [4.2, 0.87, 29.14], [4.16, 0.88, 27.05], [5.73, 2.34, 26.98], [2.67, 2.35, 37.79], [1.14, 0.87, 37.9], [1.15, 0.87, 35.68], [2.66, 2.34, 35.7], [2.66, 2.35, 33.52], [1.15, 0.87, 33.53], [1.14, 0.87, 31.35], [2.67, 2.35, 31.34], [2.67, 2.35, 29.18], [1.14, 0.87, 29.15], [1.17, 0.89, 27.02], [2.67, 2.37, 27.03]], "relaxed_positions_A": [[5.23, 0.95, 6.9], [6.46, 11.61, 7.83], [5.56, 2.56, 7.9], [1.32, 3.39, 7.55], [4.34, 3.62, 9.09], [5.97, 0.22, 9.06], [2.36, 2.94, 9.27], [2.18, 0.87, 9.48], [1.47, 3.82, 10.97], [5.36, 2.96, 11.16], [6.07, 11.79, 11.15], [5.03, 0.61, 11.29], [1.99, 0.6, 12.83], [2.28, 2.95, 13.0], [6.1, 0.0, 13.0], [4.48, 3.82, 13.18], [5.25, 0.87, 14.7], [3.05, 0.0, 14.87], [5.33, 2.95, 14.87], [1.22, 3.55, 15.04], [4.27, 3.55, 16.56], [6.1, 0.0, 16.73], [2.28, 2.95, 16.73], [2.2, 0.87, 16.9], [1.43, 3.82, 18.43], [5.33, 2.95, 18.6], [3.05, 0.0, 18.6], [5.04, 0.6, 18.77], [1.97, 0.62, 20.28], [2.21, 2.97, 20.51], [6.07, 0.0, 20.49], [4.42, 3.79, 20.6], [5.3, 0.84, 22.24], [3.05, 0.12, 22.33], [5.25, 2.93, 22.3], [1.08, 3.63, 22.53], [4.03, 3.45, 23.97], [3.02, 11.34, 24.97], [2.32, 2.45, 23.55], [2.11, 0.73, 24.4], [3.7, 6.85, 6.9], [1.89, 5.71, 7.83], [4.03, 8.46, 7.9], [5.88, 9.29, 7.55], [2.8, 9.52, 9.09], [4.43, 6.12, 9.06], [6.92, 8.84, 9.27], [6.74, 6.77, 9.48], [6.03, 9.72, 10.97], [3.83, 8.86, 11.16], [7.6, 5.89, 11.15], [3.5, 6.51, 11.29], [6.55, 6.5, 12.83], [6.84, 8.85, 13.0], [4.56, 5.9, 13.0], [2.95, 9.72, 13.18], [3.71, 6.77, 14.7], [7.61, 5.9, 14.87], [3.8, 8.85, 14.87], [5.78, 9.45, 15.04], [2.74, 9.45, 16.56], [4.56, 5.9, 16.73], [6.84, 8.85, 16.73], [6.76, 6.77, 16.9], [6.0, 9.72, 18.43], [3.8, 8.85, 18.6], [7.61, 5.9, 18.6], [3.5, 6.5, 18.77], [6.56, 6.46, 20.29], [6.9, 8.82, 20.42], [4.55, 5.87, 20.45], [2.98, 9.72, 20.6], [3.86, 6.74, 22.16], [1.6, 6.12, 22.45], [3.92, 8.81, 22.21], [5.87, 9.5, 22.45], [2.85, 9.15, 23.94], [2.51, 5.45, 25.0], [7.14, 8.34, 23.5], [6.52, 6.74, 24.39], [5.7, 5.3, 37.85], [4.18, 3.83, 37.96], [4.18, 3.83, 35.74], [5.7, 5.3, 35.76], [5.7, 5.3, 33.57], [4.18, 3.82, 33.59], [4.18, 3.83, 31.4], [5.7, 5.3, 31.4], [5.71, 5.3, 29.24], [4.18, 3.83, 29.2], [4.2, 3.82, 27.07], [5.7, 5.29, 27.03], [2.66, 5.3, 37.85], [1.14, 3.83, 37.96], [1.14, 3.83, 35.74], [2.66, 5.3, 35.76], [2.66, 5.3, 33.57], [1.14, 3.82, 33.59], [1.13, 3.83, 31.4], [2.66, 5.3, 31.39], [2.66, 5.3, 29.24], [1.14, 3.83, 29.21], [1.12, 3.81, 27.13], [2.67, 5.3, 26.94], [2.65, 8.25, 37.85], [7.23, 6.78, 37.96], [7.23, 6.78, 35.74], [2.65, 8.25, 35.76], [2.65, 8.25, 33.57], [7.23, 6.77, 33.59], [7.23, 6.77, 31.4], [2.65, 8.25, 31.4], [2.65, 8.25, 29.24], [7.23, 6.77, 29.22], [7.22, 6.79, 27.07], [2.65, 8.25, 27.06], [5.7, 8.25, 37.85], [4.18, 6.78, 37.96], [4.18, 6.78, 35.74], [5.7, 8.25, 35.76], [5.7, 8.25, 33.57], [4.18, 6.77, 33.59], [4.18, 6.77, 31.41], [5.7, 8.25, 31.39], [5.7, 8.25, 29.26], [4.18, 6.77, 29.21], [4.19, 6.79, 27.12], [5.69, 8.26, 27.04], [8.74, 11.2, 37.85], [7.22, 9.73, 37.96], [7.22, 9.73, 35.74], [8.74, 11.2, 35.76], [8.74, 11.2, 33.57], [7.22, 9.72, 33.59], [7.22, 9.73, 31.41], [8.74, 11.2, 31.39], [8.74, 11.21, 29.24], [7.22, 9.73, 29.21], [7.21, 9.72, 27.13], [8.73, 11.21, 26.92], [5.69, 11.2, 37.85], [4.17, 9.73, 37.96], [4.17, 9.73, 35.74], [5.69, 11.2, 35.76], [5.69, 11.2, 33.57], [4.17, 9.72, 33.59], [4.17, 9.73, 31.4], [5.7, 11.2, 31.4], [5.69, 11.2, 29.24], [4.17, 9.73, 29.22], [4.18, 9.71, 27.13], [5.7, 11.17, 27.06], [5.71, 2.35, 37.85], [4.19, 0.88, 37.96], [4.19, 0.88, 35.74], [5.71, 2.35, 35.76], [5.71, 2.35, 33.57], [4.19, 0.88, 33.59], [4.19, 0.88, 31.4], [5.71, 2.35, 31.39], [5.7, 2.35, 29.24], [4.19, 0.88, 29.19], [4.17, 0.88, 27.08], [5.72, 2.35, 27.01], [2.66, 2.35, 37.85], [1.14, 0.88, 37.96], [1.14, 0.88, 35.74], [2.66, 2.35, 35.76], [2.66, 2.35, 33.57], [1.14, 0.88, 33.59], [1.14, 0.88, 31.4], [2.66, 2.35, 31.4], [2.67, 2.36, 29.23], [1.13, 0.87, 29.21], [1.15, 0.89, 27.09], [2.66, 2.36, 27.07]], "largest_force_eV_per_A": 0.024}, "notes_on_the_results": {"known_limit": "Against measurements of liquid metals on crystals with a gap, this method's works of separation did worse than predicting no change. They are those of ideal, clean faces, and can be many times the measured ones, above all on diamond, SiC and nitrides. Our DFT code often warns that a k-mesh, which is shifted off Γ, lacks the crystal's symmetry. For 107 bulk crystals with that warning, the HSE06 gaps were within 0.1 eV of VASP's. Its effect on the slabs is untested. ", "warnings": ["The Fermi level has reached r²SCAN's own valence band, whose carriers hold it back, so the barriers are less sure. The edges are read just behind the relaxed atoms.", "The joined cell has rearranged, moving an atom of Cu in CuBSe₂ by 2.3 Å, and another search could end elsewhere."]}, "run_times": ["structure search with the learned potential PET-MAD and D3 (176 atoms): 343 s on 16 vCPUs (AMD EPYC).", "r²SCAN+rVV10 potentials and edges of a bulk crystal in our DFT code (8 atoms): 9 s on 16 vCPUs (AMD EPYC).", "HSE06 band edges of a bulk crystal in our DFT code (8 atoms): 15 s on 16 vCPUs (AMD EPYC).", "r²SCAN+rVV10 relaxation of a slab in our DFT code, 3 runs (80 to 176 atoms): 102 to 736 s each on 16 vCPUs (AMD EPYC, Intel Xeon).", "r²SCAN+rVV10 single point of a slab in our DFT code (176 atoms): 358 s on 60 vCPUs (Intel Xeon).", "r²SCAN+rVV10 single point of a slab in our DFT code, 2 runs (80 to 96 atoms): 104 to 134 s each on 16 vCPUs (AMD EPYC)."]}